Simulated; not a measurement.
{"material": "F-43m InAs(110) on Imma SiB₃(010)", "family": "junctions of semiconductors and insulators", "design": {"substrate": "SiB3", "film": "InAs", "fit": 1}, "method": "One abrupt interface between two stoichiometric slabs in vacuum, at 0 K, with the film strained to the substrate. Indices are on the axes of each space group's standard setting. Each crystal was relaxed beforehand in r²SCAN+rVV10 in VASP. The learned potential PET-MAD ranked its faces and endings, and with D3 chose the arrangement, and but for magnetic metals and some other magnets set the film's thinning and inner displacements and each slab's far face, which DFT holds as they are. r²SCAN+rVV10 in our DFT code (PAW, 480 eV, dipole correction) relaxed up to 6 Å on each side of the interface, and the same atoms of each slab alone, for up to three pairs of endings. The values are those of the pair with the highest work of separation less the cost of its two cuts, which is the potential's less what the bare slabs gain in DFT. Band edges are those of the unstrained bulk crystals in HSE06, plus any spin–orbit shift from r²SCAN in VASP, lined up by the atoms' potentials in each slab's middle, and followed to the interface along any field there.", "check_against_measurements": {"summary": "The valence offsets were compared with published measurements on 103 pairs, whatever face was measured, and the conduction offsets on 40, many of them derived from measured gaps. They were 0.91 and 0.93 eV off (root mean square). Half of the valence offsets were within 0.38 eV, but 19 missed by over 1 eV, and the worst by 3.9 eV. Sorted afterwards, those with a face that is said to be made neutral by a partly filled plane, or with a warning of a field, did no better than predicting no change, and those with a gap of over 6 eV were about 1.2 eV off. The work and the dipole are unchecked. About a fifth of the library was added after this comparison: most of its magnets, ordered alloys and semimetals, every crystal of over 24 atoms, and those with Pr, Nd or a noble gas.", "properties": {"valence offset": {"bar": "missed, with a mean error in a change of 0.92 eV, against a bar of 0.35 and 1.76 for predicting no change", "least_change_taken_as_resolved": "0.95 eV"}, "conduction offset": {"bar": "missed, with a mean error in a change of 0.70 eV, against a bar of 0.35 and 1.42 for predicting no change", "least_change_taken_as_resolved": "0.95 eV"}}}, "known_limit": "Our DFT code often warns that a k-mesh, which is shifted off Γ, lacks the crystal's symmetry. For 107 bulk crystals with that warning, the HSE06 gaps were within 0.1 eV of VASP's. Its effect on the slabs is untested.", "warnings": ["Only those faces of SiB₃ that have small cells were tried, so it may have one of lower energy.", "Nothing tests how far the two crystals would react in time, or whether this interface could be grown. Other faces, endings or oxygen contents can give very different values."], "caution": "Some of these results are doubtful; see the notes after them.", "substrate": {"formula": "SiB3", "space_group": "Imma", "lattice_lengths_A": [8.352, 12.542, 6.2], "face": "(010)", "cells_in_the_ending": 1, "outer_planes_before_relaxing": "Si₂, Si₂ at 1.2 Å, B₄ at 1.7 Å, B₄ at 2.2 Å (the cut goes through a plane of Si₄, and leaves it partly filled, with Si₂)", "on_the_relaxed_bare_face": "each element's outermost atom lies at a depth of 0.0 Å for Si and 1.9 Å for B", "hse06_gap_eV": 2.19, "r2scan_rvv10_gap_without_spin_orbit_coupling_eV": 1.53, "spin_orbit_coupling_included": false, "bare_ionisation_energy_eV": 6.87, "bare_electron_affinity_eV": 4.68}, "film": {"formula": "InAs", "space_group": "F-43m", "lattice_lengths_A": [6.088, 6.088, 6.088], "face": "(110)", "cells_in_the_ending": 1, "outer_planes_before_relaxing": "InAs, InAs at 2.2 Å", "on_the_relaxed_bare_face": "each element's outermost atom lies at a depth of 0.0 Å for As and 0.8 Å for In", "note": "The lattice lengths are the unstrained crystal's, and the bare levels the strained film's.", "hse06_gap_eV": 0.29, "r2scan_rvv10_gap_without_spin_orbit_coupling_eV": 0.12, "spin_orbit_coupling_included": true, "bare_ionisation_energy_eV": 5.13, "bare_electron_affinity_eV": 4.84}, "fit": "2 cells of InAs(110) on 1 of SiB₃(010), with [001] along [001], in 51.8 Å² and 172 atoms; the film is strained by +1.8% and −3.0% in the plane and +0.0% along its normal", "values": {"valence_offset_eV": 0.47, "conduction_offset_eV": -1.42, "work_of_separation_J_per_m2": 1.98, "shortest_distance_across_A": 2.12, "interface_dipole_eV": -1.27, "alignment": "straddling (type I), with the lower conduction edge in InAs and the higher valence edge in InAs"}, "standard_errors": {}, "definitions": {"valence_offset_eV": "The film's valence edge less the substrate's.", "conduction_offset_eV": "The film's conduction edge less the substrate's.", "work_of_separation_J_per_m2": "The energy to part the interface into two relaxed slabs, with the film still strained.", "shortest_distance_across_A": "The shortest distance between an atom of the substrate and one of the film.", "interface_dipole_eV": "How far joining raises the film's levels against the substrate's, from where a common vacuum level puts them."}, "search": ["the learned potential PET-MAD, with D3's dispersion, relaxed 32 placings, and has a work of separation of 2.04 J/m² for this one", "SiB₃ ends, before relaxing and in one cell of its face, in Si₂, Si₂ at 1.2 Å, B₄ at 1.7 Å, B₄ at 2.2 Å (the cut goes through a plane of Si₄, and leaves it partly filled, with Si₂)", "InAs ends, before relaxing and in one cell of its face, in InAs, InAs at 2.2 Å"], "other_endings": [], "bonding": "shortest distance across 2.12 Å (As–B, the film's atom first); contacts within 1.17 times their covalent radii and 0.7 Å of both atoms' shortest: As–B 1.9 per nm² at 2.12 Å, In–B 1.9 per nm² at 2.25 Å, As–Si 5.8 per nm² at 2.36–2.51 Å, In–Si 5.8 per nm² at 2.81–2.93 Å", "structure": {"cell_A": [[6.2, 0.0, 0.0], [0.0, 8.352, 0.0], [0.0, 0.0, 61.44]], "symbols": "Si Si Si Si B B B B B B B B B B B B B B B B B B B B B B B B Si Si Si Si Si Si Si Si B B B B B B B B B B B B B B B B B B B B B B B B Si Si Si Si Si Si Si Si B B B B B B B B B B B B B B B B B B B B B B B B Si Si Si Si Si Si Si Si B B B B B B B B B B B B B B B B B B B B B B B B Si Si Si Si In As In As In As In As In As In As In As In As In As In As In As In As In As In As In As In As In As In As In As In As In As In As", "substrate_atoms": 128, "positions_from_the_learned_potential_A": [[3.73, 2.21, 7.19], [6.02, 2.19, 6.79], [3.08, 4.14, 8.14], [6.2, 0.41, 8.18], [6.16, 3.22, 8.67], [3.13, 7.54, 8.81], [6.15, 4.95, 8.84], [3.14, 0.93, 8.68], [1.4, 4.17, 9.15], [1.7, 0.03, 9.15], [4.74, 4.17, 9.25], [4.54, 8.35, 9.25], [0.97, 2.71, 10.09], [2.12, 6.89, 10.05], [0.94, 5.65, 10.06], [2.14, 1.47, 10.09], [5.24, 5.65, 10.13], [4.07, 1.46, 10.16], [5.23, 2.71, 10.17], [4.06, 6.88, 10.12], [1.43, 4.19, 10.97], [1.66, 8.35, 10.96], [4.81, 4.18, 11.06], [4.48, 8.33, 11.05], [0.03, 5.11, 11.52], [3.07, 0.9, 11.52], [0.03, 3.27, 11.52], [3.06, 7.42, 11.51], [3.11, 4.18, 12.05], [6.18, 8.35, 12.05], [0.39, 6.11, 13.23], [2.71, 6.42, 13.23], [0.39, 2.24, 13.23], [2.71, 1.94, 13.23], [6.18, 0.0, 14.43], [3.12, 4.18, 14.43], [3.08, 7.43, 14.95], [0.02, 3.25, 14.95], [3.08, 0.93, 14.95], [0.02, 5.1, 14.95], [4.49, 0.0, 15.43], [4.81, 4.18, 15.43], [1.68, 0.0, 15.5], [1.42, 4.18, 15.5], [4.06, 6.89, 16.35], [5.24, 2.71, 16.35], [4.06, 1.46, 16.35], [5.24, 5.64, 16.35], [2.14, 1.46, 16.39], [0.96, 5.64, 16.39], [2.14, 6.89, 16.39], [0.96, 2.71, 16.39], [4.52, 0.0, 17.24], [4.78, 4.18, 17.24], [1.71, 0.0, 17.3], [1.39, 4.18, 17.3], [3.12, 0.93, 17.78], [6.18, 5.1, 17.78], [3.12, 7.43, 17.78], [6.18, 3.25, 17.78], [0.02, 0.0, 18.31], [3.08, 4.18, 18.31], [3.49, 1.94, 19.5], [5.81, 2.24, 19.5], [3.49, 6.42, 19.5], [5.81, 6.11, 19.5], [3.08, 4.18, 20.7], [0.02, 0.0, 20.7], [6.18, 3.25, 21.22], [3.12, 7.43, 21.22], [6.18, 5.1, 21.22], [3.12, 0.93, 21.22], [1.39, 4.18, 21.7], [1.71, 0.0, 21.7], [4.78, 4.18, 21.77], [4.52, 0.0, 21.77], [0.96, 2.71, 22.62], [2.14, 6.89, 22.62], [0.96, 5.64, 22.62], [2.14, 1.46, 22.62], [5.24, 5.64, 22.66], [4.06, 1.46, 22.66], [5.24, 2.71, 22.66], [4.06, 6.89, 22.66], [1.42, 4.18, 23.51], [1.68, 0.0, 23.51], [4.81, 4.18, 23.57], [4.49, 0.0, 23.57], [0.02, 5.1, 24.05], [3.08, 0.93, 24.05], [0.02, 3.25, 24.05], [3.08, 7.43, 24.05], [3.12, 4.18, 24.58], [6.18, 0.0, 24.58], [0.39, 6.11, 25.77], [2.71, 6.42, 25.77], [0.39, 2.24, 25.77], [2.71, 1.94, 25.77], [6.17, 0.01, 26.98], [3.11, 4.17, 26.97], [3.07, 7.45, 27.49], [0.02, 3.24, 27.48], [3.06, 0.93, 27.51], [0.02, 5.08, 27.47], [4.47, 0.02, 27.98], [4.82, 4.16, 27.94], [1.67, 0.01, 28.05], [1.42, 4.17, 28.02], [4.06, 6.9, 28.88], [5.24, 2.7, 28.88], [4.04, 1.48, 28.9], [5.22, 5.64, 28.85], [2.12, 1.46, 28.95], [0.96, 5.64, 28.89], [2.13, 6.89, 28.92], [0.95, 2.7, 28.93], [4.5, 0.03, 29.78], [4.77, 4.16, 29.71], [1.69, 8.34, 29.85], [1.4, 4.18, 29.8], [3.09, 0.9, 30.37], [6.17, 5.07, 30.26], [3.12, 7.44, 30.33], [6.17, 3.32, 30.26], [6.17, 8.22, 30.84], [3.13, 4.12, 30.81], [3.4, 6.16, 31.86], [5.82, 6.16, 31.91], [0.71, 7.73, 53.9], [2.05, 1.46, 54.65], [3.36, 1.46, 52.34], [4.94, 7.73, 52.22], [0.29, 7.72, 50.07], [1.88, 1.46, 50.13], [3.37, 1.45, 47.95], [4.95, 7.72, 47.95], [0.27, 3.54, 45.8], [1.85, 1.45, 45.8], [3.37, 1.45, 43.65], [4.95, 3.54, 43.65], [0.27, 7.72, 41.49], [1.85, 1.45, 41.49], [3.37, 1.45, 39.34], [4.95, 7.72, 39.34], [0.3, 7.77, 37.24], [1.87, 1.51, 37.08], [3.41, 1.58, 34.88], [4.78, 7.74, 35.25], [0.46, 0.01, 33.57], [3.04, 2.11, 32.09], [0.71, 3.55, 53.9], [2.05, 5.64, 54.65], [3.36, 5.64, 52.34], [4.94, 3.55, 52.22], [0.29, 3.55, 50.07], [1.88, 5.63, 50.13], [3.37, 5.63, 47.95], [4.95, 3.54, 47.95], [0.27, 7.72, 45.8], [1.85, 5.63, 45.8], [3.37, 5.63, 43.65], [4.95, 7.72, 43.65], [0.27, 3.54, 41.49], [1.85, 5.63, 41.49], [3.37, 5.63, 39.34], [4.95, 3.54, 39.34], [0.21, 3.51, 37.15], [1.79, 5.6, 37.27], [3.46, 5.46, 35.27], [5.18, 3.52, 34.78], [0.23, 2.52, 32.34], [1.62, 6.04, 33.38]], "relaxed_positions_A": [[3.73, 2.21, 7.19], [6.02, 2.19, 6.79], [3.08, 4.14, 8.14], [6.2, 0.41, 8.18], [6.16, 3.22, 8.67], [3.13, 7.54, 8.81], [6.15, 4.95, 8.84], [3.14, 0.93, 8.68], [1.4, 4.17, 9.15], [1.7, 0.03, 9.15], [4.74, 4.17, 9.25], [4.54, 8.35, 9.25], [0.97, 2.71, 10.09], [2.12, 6.89, 10.05], [0.94, 5.65, 10.06], [2.14, 1.47, 10.09], [5.24, 5.65, 10.13], [4.07, 1.46, 10.16], [5.23, 2.71, 10.17], [4.06, 6.88, 10.12], [1.43, 4.19, 10.97], [1.66, 8.35, 10.96], [4.81, 4.18, 11.06], [4.48, 8.33, 11.05], [0.03, 5.11, 11.52], [3.07, 0.9, 11.52], [0.03, 3.27, 11.52], [3.06, 7.42, 11.51], [3.11, 4.18, 12.05], [6.18, 8.35, 12.05], [0.39, 6.11, 13.23], [2.71, 6.42, 13.23], [0.39, 2.24, 13.23], [2.71, 1.94, 13.23], [6.18, 0.0, 14.43], [3.12, 4.18, 14.43], [3.08, 7.43, 14.95], [0.02, 3.25, 14.95], [3.08, 0.93, 14.95], [0.02, 5.1, 14.95], [4.49, 0.0, 15.43], [4.81, 4.18, 15.43], [1.68, 0.0, 15.5], [1.42, 4.18, 15.5], [4.06, 6.89, 16.35], [5.24, 2.71, 16.35], [4.06, 1.46, 16.35], [5.24, 5.64, 16.35], [2.14, 1.46, 16.39], [0.96, 5.64, 16.39], [2.14, 6.89, 16.39], [0.96, 2.71, 16.39], [4.52, 0.0, 17.24], [4.78, 4.18, 17.24], [1.71, 0.0, 17.3], [1.39, 4.18, 17.3], [3.12, 0.93, 17.78], [6.18, 5.1, 17.78], [3.12, 7.43, 17.78], [6.18, 3.25, 17.78], [0.02, 0.0, 18.31], [3.08, 4.18, 18.31], [3.49, 1.94, 19.5], [5.81, 2.24, 19.5], [3.49, 6.42, 19.5], [5.81, 6.11, 19.5], [3.08, 4.18, 20.7], [0.02, 0.0, 20.7], [6.18, 3.25, 21.22], [3.12, 7.43, 21.22], [6.18, 5.1, 21.22], [3.12, 0.93, 21.22], [1.39, 4.18, 21.7], [1.71, 0.0, 21.7], [4.78, 4.18, 21.77], [4.52, 0.0, 21.77], [0.96, 2.71, 22.62], [2.14, 6.89, 22.62], [0.96, 5.64, 22.62], [2.14, 1.46, 22.62], [5.24, 5.64, 22.66], [4.06, 1.46, 22.66], [5.24, 2.71, 22.66], [4.06, 6.89, 22.66], [1.42, 4.18, 23.51], [1.68, 0.0, 23.51], [4.81, 4.18, 23.57], [4.49, 0.0, 23.57], [0.02, 5.1, 24.05], [3.08, 0.93, 24.05], [0.02, 3.25, 24.05], [3.08, 7.43, 24.05], [3.12, 4.18, 24.58], [6.18, 0.0, 24.58], [0.39, 6.11, 25.77], [2.71, 6.42, 25.77], [0.39, 2.24, 25.77], [2.71, 1.94, 25.77], [6.17, 0.01, 26.98], [3.11, 4.16, 26.97], [3.07, 7.44, 27.5], [0.01, 3.23, 27.49], [3.07, 0.94, 27.52], [0.01, 5.1, 27.48], [4.47, 0.02, 28.0], [4.81, 4.16, 27.95], [1.67, 0.01, 28.06], [1.41, 4.17, 28.02], [4.05, 6.9, 28.89], [5.23, 2.7, 28.88], [4.03, 1.47, 28.93], [5.22, 5.64, 28.86], [2.12, 1.46, 28.96], [0.96, 5.64, 28.9], [2.13, 6.89, 28.93], [0.94, 2.71, 28.93], [4.5, 0.02, 29.81], [4.76, 4.16, 29.73], [1.68, 8.34, 29.87], [1.4, 4.18, 29.81], [3.08, 0.89, 30.38], [6.16, 5.07, 30.27], [3.12, 7.44, 30.35], [6.16, 3.32, 30.27], [6.16, 8.23, 30.87], [3.11, 4.13, 30.83], [3.37, 6.15, 31.88], [5.82, 6.14, 31.94], [0.74, 7.73, 53.92], [2.08, 1.47, 54.68], [3.39, 1.47, 52.37], [4.97, 7.73, 52.24], [0.32, 7.73, 50.09], [1.91, 1.46, 50.15], [3.4, 1.46, 47.97], [4.98, 7.73, 47.97], [0.3, 3.55, 45.82], [1.88, 1.46, 45.82], [3.4, 1.46, 43.67], [4.98, 3.55, 43.67], [0.3, 7.73, 41.52], [1.88, 1.46, 41.52], [3.4, 1.46, 39.36], [4.98, 7.73, 39.36], [0.33, 7.78, 37.25], [1.92, 1.51, 37.1], [3.44, 1.61, 34.86], [4.77, 7.75, 35.28], [0.5, -0.03, 33.63], [3.05, 2.11, 32.12], [0.74, 3.56, 53.92], [2.08, 5.64, 54.68], [3.39, 5.64, 52.37], [4.97, 3.56, 52.24], [0.32, 3.55, 50.09], [1.91, 5.64, 50.15], [3.4, 5.64, 47.97], [4.98, 3.55, 47.97], [0.3, 7.73, 45.82], [1.88, 5.64, 45.82], [3.4, 5.64, 43.67], [4.98, 7.73, 43.67], [0.3, 3.55, 41.52], [1.88, 5.64, 41.52], [3.4, 5.64, 39.36], [4.98, 3.55, 39.36], [0.24, 3.5, 37.16], [1.83, 5.59, 37.29], [3.52, 5.44, 35.29], [5.24, 3.51, 34.79], [0.24, 2.42, 32.31], [1.61, 5.99, 33.45]], "largest_force_eV_per_A": 0.023}, "notes_on_the_results": {"warnings": ["The slab of SiB₃ carries a field, by which its levels are put 0.31 eV higher at the interface than in its middle. The values are less sure for that.", "Alone, the slab of SiB₃ has states deep in its gap, as a face that isn't fully reconstructed does. Its bare levels, the dipole and the work may therefore be far from a real surface's, and so may the line-up where the crystals hardly bond.", "r²SCAN all but closes InAs's gap, so its edges are less sure.", "The joined cell has rearranged, moving an atom of As in InAs by 1.6 Å, and another search could end elsewhere."]}, "run_times": ["structure search with the learned potential PET-MAD and D3 (172 atoms): 503 s on 16 vCPUs (AMD EPYC).", "r²SCAN+rVV10 potentials and edges of a bulk crystal in our DFT code, 2 runs (2 to 32 atoms): 4 to 14 s each on 16 vCPUs (AMD EPYC).", "HSE06 band edges of a bulk crystal in our DFT code, 2 runs (2 to 32 atoms): 6 to 16 s each on 16 vCPUs (AMD EPYC, Intel Xeon).", "r²SCAN+rVV10 relaxation of a slab in our DFT code, 3 runs (44 to 172 atoms): 32 to 503 s each on 16 vCPUs (AMD EPYC).", "r²SCAN+rVV10 single point of a slab in our DFT code, 3 runs (44 to 172 atoms): 51 to 231 s each on 16 vCPUs (AMD EPYC, Intel Xeon)."]}